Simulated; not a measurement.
{"material": "Cmce Ta₃I₇(001) on I4₁/a SrZnF₄(112)", "family": "junctions of semiconductors and insulators", "design": {"substrate": "SrZnF4", "film": "Ta3I7", "fit": 1}, "method": "One abrupt interface between two stoichiometric slabs in vacuum, at 0 K, with the film strained to the substrate. Indices are on the axes of each space group's standard setting. Each crystal was relaxed beforehand in r²SCAN+rVV10 in VASP. The learned potential PET-MAD ranked its faces and endings, and with D3 chose the arrangement, and but for magnetic metals and some other magnets set the film's thinning and inner displacements and each slab's far face, which DFT holds as they are. r²SCAN+rVV10 in our DFT code (PAW, 480 eV, dipole correction) relaxed up to 6 Å on each side of the interface, and the same atoms of each slab alone, for up to three pairs of endings. The values are those of the pair with the highest work of separation less the cost of its two cuts, which is the potential's less what the bare slabs gain in DFT. Band edges are those of the unstrained bulk crystals in HSE06, plus any spin–orbit shift from r²SCAN in VASP, lined up by the atoms' potentials in each slab's middle, and followed to the interface along any field there.", "check_against_measurements": {"summary": "The valence offsets were compared with published measurements on 103 pairs, whatever face was measured, and the conduction offsets on 40, many of them derived from measured gaps. They were 0.91 and 0.93 eV off (root mean square). Half of the valence offsets were within 0.38 eV, but 19 missed by over 1 eV, and the worst by 3.9 eV. Sorted afterwards, those with a face that is said to be made neutral by a partly filled plane, or with a warning of a field, did no better than predicting no change, and those with a gap of over 6 eV were about 1.2 eV off. The work and the dipole are unchecked. About a fifth of the library was added after this comparison: most of its magnets, ordered alloys and semimetals, every crystal of over 24 atoms, and those with Pr, Nd or a noble gas.", "properties": {"valence offset": {"bar": "missed, with a mean error in a change of 0.92 eV, against a bar of 0.35 and 1.76 for predicting no change", "least_change_taken_as_resolved": "0.95 eV"}, "conduction offset": {"bar": "missed, with a mean error in a change of 0.70 eV, against a bar of 0.35 and 1.42 for predicting no change", "least_change_taken_as_resolved": "0.95 eV"}}}, "known_limit": "Our DFT code often warns that a k-mesh, which is shifted off Γ, lacks the crystal's symmetry. For 107 bulk crystals with that warning, the HSE06 gaps were within 0.1 eV of VASP's. Its effect on the slabs is untested.", "warnings": ["Only those faces of Ta₃I₇ that have small cells were tried, so it may have one of lower energy.", "Nothing tests how far the two crystals would react in time, or whether this interface could be grown. Other faces, endings or oxygen contents can give very different values."], "caution": "Some of these results are doubtful; see the notes after them.", "substrate": {"formula": "SrZnF4", "space_group": "I4_1/a", "lattice_lengths_A": [5.427, 5.427, 11.55], "face": "(112)", "cells_in_the_ending": 1, "outer_planes_before_relaxing": "F, F₂ at 0.5 Å, Sr₂Zn₂F at 1.2 Å, F at 1.6 Å", "on_the_relaxed_bare_face": "each element's outermost atom lies at a depth of 0.0 Å for F, 1.2 Å for Zn and 1.2 Å for Sr", "hse06_gap_eV": 7.66, "r2scan_rvv10_gap_without_spin_orbit_coupling_eV": 5.89, "spin_orbit_coupling_included": true, "bare_ionisation_energy_eV": 9.99, "bare_electron_affinity_eV": 2.33}, "film": {"formula": "Ta3I7", "space_group": "Cmce", "lattice_lengths_A": [15.132, 14.595, 12.597], "face": "(001)", "cells_in_the_ending": 1, "outer_planes_before_relaxing": "I₂, I₂ at 0.3 Å, Ta₂ at 2.0 Å, Ta at 2.4 Å (the cut goes through a plane of I₅, and leaves it partly filled, with I₂)", "on_the_relaxed_bare_face": "each element's outermost atom lies at a depth of 0.0 Å for I and 2.0 Å for Ta", "note": "The lattice lengths are the unstrained crystal's, and the bare levels the strained film's.", "hse06_gap_eV": 1.24, "r2scan_rvv10_gap_without_spin_orbit_coupling_eV": 0.93, "spin_orbit_coupling_included": true, "bare_ionisation_energy_eV": 5.56, "bare_electron_affinity_eV": 4.32}, "fit": "1 cell of Ta₃I₇(001) on 2 of SrZnF₄(112), with [110] along [1-31], in 106.4 Å² and 224 atoms; the film is strained by +1.4% and −5.0% in the plane and +1.2% along its normal", "values": {"valence_offset_eV": 4.07, "conduction_offset_eV": -2.35, "work_of_separation_J_per_m2": 0.2, "shortest_distance_across_A": 3.18, "interface_dipole_eV": -0.36, "alignment": "straddling (type I), with the lower conduction edge in Ta₃I₇ and the higher valence edge in Ta₃I₇"}, "standard_errors": {}, "definitions": {"valence_offset_eV": "The film's valence edge less the substrate's.", "conduction_offset_eV": "The film's conduction edge less the substrate's.", "work_of_separation_J_per_m2": "The energy to part the interface into two relaxed slabs, with the film still strained.", "shortest_distance_across_A": "The shortest distance between an atom of the substrate and one of the film.", "interface_dipole_eV": "How far joining raises the film's levels against the substrate's, from where a common vacuum level puts them."}, "search": ["the learned potential PET-MAD, with D3's dispersion, relaxed 32 placings, and has a work of separation of 0.18 J/m² for this one", "SrZnF₄ ends, before relaxing and in one cell of its face, in F, F₂ at 0.5 Å, Sr₂Zn₂F at 1.2 Å, F at 1.6 Å", "Ta₃I₇ ends, before relaxing and in one cell of its face, in I₂, I₂ at 0.3 Å, Ta₂ at 2.0 Å, Ta at 2.4 Å (the cut goes through a plane of I₅, and leaves it partly filled, with I₂)"], "other_endings": [], "bonding": "shortest distance across 3.18 Å (I–F, the film's atom first); contacts within 1.17 times their covalent radii and 0.7 Å of both atoms' shortest: I–Sr 1.9 per nm² at 3.36–3.51 Å", "structure": {"cell_A": [[6.934, 7.674, 0.0], [-6.934, 7.674, 0.0], [0.0, 0.0, 60.48]], "symbols": "F F F F Sr Sr Zn Zn F F F F F F F F Sr Sr Zn Zn F F F F F F F F Sr Sr Zn Zn F F F F F F F F Sr Sr Zn Zn F F F F F F F F Sr Sr Zn Zn F F F F F F F F Sr Sr Zn Zn F F F F F F F F Sr Sr Zn Zn F F F F F F F F Sr Sr Zn Zn F F F F F F F F Sr Sr Zn Zn F F F F F F F F Sr Sr Zn Zn F F F F F F F F Sr Sr Zn Zn F F F F F F F F Sr Sr Zn Zn F F F F I I I I Ta Ta Ta I I I I I I Ta Ta Ta I I I I I I I I Ta Ta Ta I I I I I I Ta Ta Ta I I I I I I I I Ta Ta Ta I I I I I I Ta Ta Ta I I I I I I I I Ta Ta Ta I I I I I I Ta Ta Ta I I I I", "substrate_atoms": 144, "positions_from_the_learned_potential_A": [[0.67, 4.0, 7.35], [3.84, 6.05, 7.44], [-5.45, 8.24, 7.4], [-2.77, 9.31, 7.83], [-0.33, 9.52, 8.24], [3.05, 3.9, 8.22], [-0.23, 13.1, 8.5], [3.12, 7.64, 8.16], [-1.51, 11.71, 8.76], [1.59, 5.68, 9.11], [6.09, 7.19, 8.94], [1.68, 2.37, 9.56], [3.29, 7.49, 10.1], [-0.96, 9.82, 10.6], [3.55, 4.12, 10.68], [-0.56, 13.03, 11.03], [1.92, 5.79, 11.46], [-1.57, 7.61, 11.39], [-5.01, 9.6, 11.4], [-1.63, 11.44, 11.39], [-6.05, 8.0, 11.71], [-3.3, 9.27, 12.2], [1.25, 3.53, 12.24], [3.97, 6.08, 12.72], [-1.51, 11.19, 13.31], [1.22, 6.07, 13.79], [-1.16, 8.0, 13.83], [-5.36, 9.28, 14.33], [-2.9, 9.59, 14.62], [0.56, 3.84, 14.62], [4.03, 5.76, 14.62], [-6.37, 7.67, 14.62], [3.02, 4.15, 14.9], [-1.18, 13.11, 15.4], [3.37, 7.36, 15.44], [-0.84, 9.92, 15.92], [0.62, 7.35, 16.51], [-3.59, 9.9, 16.99], [0.96, 4.16, 17.03], [3.7, 5.45, 17.53], [-0.78, 13.43, 17.81], [-4.25, 7.67, 17.81], [-0.78, 9.59, 17.81], [2.69, 3.84, 17.81], [-1.79, 7.98, 18.1], [0.95, 1.6, 18.6], [-1.44, 11.2, 18.63], [1.29, 6.08, 19.11], [2.74, 3.52, 19.71], [5.36, 6.08, 20.11], [-3.83, 7.88, 20.21], [-1.07, 9.29, 20.71], [1.36, 1.85, 20.96], [-2.16, 11.52, 20.93], [1.32, 5.94, 21.01], [-2.11, 7.7, 21.06], [0.47, 4.22, 21.51], [2.99, 5.45, 21.81], [0.72, 7.47, 21.97], [-3.49, 9.75, 22.15], [4.94, 7.24, 22.83], [0.48, 2.12, 23.23], [-1.96, 11.69, 23.26], [1.02, 5.7, 24.12], [3.5, 5.81, 24.15], [-6.88, 7.62, 24.21], [-3.36, 9.65, 24.08], [0.45, 3.96, 23.67], [-4.41, 8.05, 24.49], [-1.7, 9.64, 24.98], [2.42, 3.53, 24.46], [-1.12, 13.22, 25.11], [0.67, 11.68, 7.35], [-3.09, 6.05, 7.44], [1.49, 8.24, 7.4], [4.16, 9.31, 7.83], [-0.33, 1.85, 8.24], [3.05, 11.57, 8.22], [-0.23, 5.42, 8.5], [-3.82, 7.64, 8.16], [-1.51, 4.03, 8.76], [1.59, 13.35, 9.11], [-0.85, 7.19, 8.94], [1.68, 10.05, 9.56], [-3.64, 7.49, 10.1], [-0.96, 2.14, 10.6], [-3.38, 4.12, 10.68], [-0.56, 5.35, 11.03], [-5.02, 5.79, 11.46], [5.37, 7.61, 11.39], [1.92, 9.6, 11.4], [-1.63, 3.76, 11.39], [0.88, 8.0, 11.71], [3.63, 9.27, 12.2], [1.25, 11.2, 12.24], [-2.96, 6.08, 12.72], [-1.51, 3.52, 13.31], [1.22, 13.74, 13.79], [5.77, 8.0, 13.83], [1.58, 9.28, 14.33], [4.03, 9.59, 14.62], [0.56, 11.51, 14.62], [-2.9, 5.76, 14.62], [0.56, 7.67, 14.62], [3.02, 11.82, 14.9], [-1.18, 5.43, 15.4], [-3.56, 7.36, 15.44], [-0.84, 2.24, 15.92], [-6.32, 7.35, 16.51], [3.34, 9.9, 16.99], [0.96, 11.83, 17.03], [-3.23, 5.45, 17.53], [-0.78, 5.76, 17.81], [2.69, 7.67, 17.81], [-0.78, 1.92, 17.81], [2.69, 11.51, 17.81], [5.14, 7.98, 18.1], [0.95, 9.27, 18.6], [-1.44, 3.53, 18.63], [1.29, 13.75, 19.11], [2.74, 11.19, 19.71], [-1.33, 6.1, 20.27], [3.04, 8.01, 20.27], [-1.12, 1.63, 20.67], [1.35, 9.68, 21.09], [-2.09, 3.85, 21.07], [1.46, 13.44, 21.02], [4.81, 7.7, 20.98], [0.31, 11.92, 21.33], [-3.76, 5.47, 21.82], [-6.26, 7.34, 21.78], [3.46, 9.94, 22.4], [-2.01, 7.45, 22.95], [0.62, 10.15, 23.52], [-1.47, 4.28, 23.45], [1.2, 13.13, 23.82], [-3.29, 5.77, 24.34], [-0.07, 7.9, 24.37], [3.57, 9.65, 24.34], [-0.19, 11.81, 24.04], [2.46, 8.05, 24.63], [5.21, 9.0, 25.02], [3.05, 11.26, 25.14], [-1.52, 6.57, 25.66], [0.07, 11.31, 53.13], [0.16, 7.58, 52.98], [-3.5, 5.46, 52.8], [3.53, 9.34, 52.82], [1.26, 9.62, 51.15], [1.32, 12.64, 51.03], [3.62, 11.19, 50.71], [-1.27, 9.33, 49.96], [-1.25, 13.09, 50.02], [2.08, 7.3, 49.8], [-4.92, 7.41, 49.84], [-1.53, 5.39, 49.6], [5.42, 9.32, 49.59], [0.54, 11.17, 48.84], [-4.06, 5.06, 48.44], [2.87, 9.61, 48.46], [-2.89, 11.16, 46.75], [0.7, 9.3, 46.75], [0.68, 13.05, 46.74], [-2.85, 7.33, 46.58], [4.08, 7.33, 46.6], [0.7, 1.63, 46.44], [0.68, 5.37, 46.44], [-2.9, 3.49, 46.43], [2.86, 5.05, 44.74], [-4.05, 9.61, 44.72], [0.57, 3.49, 44.34], [-1.56, 13.06, 43.57], [-1.54, 9.31, 43.55], [2.05, 7.4, 43.42], [-4.86, 7.28, 43.39], [-1.25, 1.62, 43.24], [-1.26, 5.37, 43.26], [-3.37, 11.2, 42.47], [1.27, 1.95, 42.08], [1.25, 5.07, 42.09], [0.08, 11.2, 40.37], [3.42, 5.39, 40.37], [-3.49, 9.32, 40.37], [0.04, 7.35, 40.23], [0.05, 15.03, 40.21], [-3.52, 5.39, 40.07], [3.45, 9.32, 40.07], [0.09, 3.52, 40.06], [1.27, 9.63, 38.36], [1.25, 12.75, 38.34], [3.55, 11.2, 37.97], [-1.25, 9.3, 37.19], [-1.27, 13.05, 37.18], [2.07, 7.28, 37.04], [-4.89, 7.41, 37.02], [-1.56, 5.38, 36.87], [5.38, 9.31, 36.88], [0.57, 11.17, 36.1], [-4.08, 5.06, 35.7], [2.88, 9.61, 35.72], [-2.89, 11.16, 34.0], [0.7, 9.3, 34.0], [0.68, 13.05, 33.99], [-2.85, 7.33, 33.83], [4.08, 7.33, 33.85], [0.7, 1.63, 33.69], [0.68, 5.37, 33.69], [-2.9, 3.49, 33.69], [2.86, 5.05, 31.99], [-4.06, 9.6, 31.98], [0.55, 3.48, 31.58], [-1.53, 13.05, 30.84], [-1.51, 9.31, 30.85], [2.0, 7.39, 30.58], [-4.83, 7.28, 30.67], [-1.25, 1.62, 30.47], [-1.25, 5.39, 30.38], [-3.32, 11.17, 29.73], [1.29, 1.91, 29.28], [1.3, 4.93, 29.38], [3.46, 5.49, 27.66], [-3.38, 9.32, 27.64], [-6.67, 7.4, 27.57], [0.06, 3.55, 27.3]], "relaxed_positions_A": [[0.67, 4.0, 7.35], [3.84, 6.05, 7.44], [-5.45, 8.24, 7.4], [-2.77, 9.31, 7.83], [-0.33, 9.52, 8.24], [3.05, 3.9, 8.22], [-0.23, 13.1, 8.5], [3.12, 7.64, 8.16], [-1.51, 11.71, 8.76], [1.59, 5.68, 9.11], [6.09, 7.19, 8.94], [1.68, 2.37, 9.56], [3.29, 7.49, 10.1], [-0.96, 9.82, 10.6], [3.55, 4.12, 10.68], [-0.56, 13.03, 11.03], [1.92, 5.79, 11.46], [-1.57, 7.61, 11.39], [-5.01, 9.6, 11.4], [-1.63, 11.44, 11.39], [-6.05, 8.0, 11.71], [-3.3, 9.27, 12.2], [1.25, 3.53, 12.24], [3.97, 6.08, 12.72], [-1.51, 11.19, 13.31], [1.22, 6.07, 13.79], [-1.16, 8.0, 13.83], [-5.36, 9.28, 14.33], [-2.9, 9.59, 14.62], [0.56, 3.84, 14.62], [4.03, 5.76, 14.62], [-6.37, 7.67, 14.62], [3.02, 4.15, 14.9], [-1.18, 13.11, 15.4], [3.37, 7.36, 15.44], [-0.84, 9.92, 15.92], [0.62, 7.35, 16.51], [-3.59, 9.9, 16.99], [0.96, 4.16, 17.03], [3.7, 5.45, 17.53], [-0.78, 13.43, 17.81], [-4.25, 7.67, 17.81], [-0.78, 9.59, 17.81], [2.69, 3.84, 17.81], [-1.79, 7.98, 18.1], [0.95, 1.6, 18.6], [-1.44, 11.2, 18.63], [1.29, 6.08, 19.11], [2.74, 3.52, 19.71], [5.36, 6.08, 20.12], [-3.83, 7.88, 20.2], [-1.08, 9.29, 20.68], [1.36, 1.85, 20.96], [-2.16, 11.52, 20.92], [1.32, 5.92, 21.0], [-2.11, 7.7, 21.04], [0.47, 4.21, 21.51], [3.0, 5.46, 21.8], [0.7, 7.46, 21.95], [-3.48, 9.75, 22.14], [4.94, 7.25, 22.84], [0.44, 2.11, 23.21], [-1.96, 11.7, 23.25], [1.01, 5.7, 24.13], [3.5, 5.81, 24.15], [-6.88, 7.62, 24.22], [-3.36, 9.65, 24.06], [0.45, 3.95, 23.67], [-4.41, 8.06, 24.46], [-1.69, 9.66, 24.95], [2.41, 3.53, 24.4], [-1.12, 13.2, 25.11], [0.67, 11.68, 7.35], [-3.09, 6.05, 7.44], [1.49, 8.24, 7.4], [4.16, 9.31, 7.83], [-0.33, 1.85, 8.24], [3.05, 11.57, 8.22], [-0.23, 5.42, 8.5], [-3.82, 7.64, 8.16], [-1.51, 4.03, 8.76], [1.59, 13.35, 9.11], [-0.85, 7.19, 8.94], [1.68, 10.05, 9.56], [-3.64, 7.49, 10.1], [-0.96, 2.14, 10.6], [-3.38, 4.12, 10.68], [-0.56, 5.35, 11.03], [-5.02, 5.79, 11.46], [5.37, 7.61, 11.39], [1.92, 9.6, 11.4], [-1.63, 3.76, 11.39], [0.88, 8.0, 11.71], [3.63, 9.27, 12.2], [1.25, 11.2, 12.24], [-2.96, 6.08, 12.72], [-1.51, 3.52, 13.31], [1.22, 13.74, 13.79], [5.77, 8.0, 13.83], [1.58, 9.28, 14.33], [4.03, 9.59, 14.62], [0.56, 11.51, 14.62], [-2.9, 5.76, 14.62], [0.56, 7.67, 14.62], [3.02, 11.82, 14.9], [-1.18, 5.43, 15.4], [-3.56, 7.36, 15.44], [-0.84, 2.24, 15.92], [-6.32, 7.35, 16.51], [3.34, 9.9, 16.99], [0.96, 11.83, 17.03], [-3.23, 5.45, 17.53], [-0.78, 5.76, 17.81], [2.69, 7.67, 17.81], [-0.78, 1.92, 17.81], [2.69, 11.51, 17.81], [5.14, 7.98, 18.1], [0.95, 9.27, 18.6], [-1.44, 3.53, 18.63], [1.29, 13.75, 19.11], [2.74, 11.19, 19.71], [-1.34, 6.09, 20.26], [3.04, 8.0, 20.26], [-1.12, 1.62, 20.65], [1.35, 9.67, 21.08], [-2.09, 3.84, 21.07], [1.46, 13.44, 21.02], [4.81, 7.7, 20.98], [0.31, 11.9, 21.3], [-3.76, 5.47, 21.81], [-6.26, 7.34, 21.79], [3.46, 9.93, 22.38], [-2.02, 7.45, 22.93], [0.61, 10.15, 23.5], [-1.47, 4.28, 23.45], [1.19, 13.12, 23.81], [-3.29, 5.76, 24.32], [-0.07, 7.89, 24.35], [3.57, 9.63, 24.32], [-0.2, 11.8, 24.05], [2.45, 8.04, 24.6], [5.19, 9.0, 25.02], [3.02, 11.25, 25.1], [-1.53, 6.6, 25.64], [0.06, 11.29, 53.11], [0.15, 7.56, 52.96], [-3.51, 5.44, 52.78], [3.52, 9.31, 52.8], [1.25, 9.59, 51.13], [1.31, 12.61, 51.01], [3.61, 11.16, 50.69], [-1.28, 9.31, 49.94], [-1.26, 13.07, 50.0], [2.07, 7.27, 49.78], [-4.93, 7.38, 49.82], [-1.54, 5.36, 49.58], [5.41, 9.29, 49.57], [0.53, 11.14, 48.82], [-4.07, 5.03, 48.42], [2.86, 9.59, 48.44], [-2.9, 11.14, 46.73], [0.69, 9.28, 46.73], [0.67, 13.02, 46.72], [-2.86, 7.31, 46.56], [4.07, 7.31, 46.58], [0.69, 1.6, 46.42], [0.67, 5.35, 46.42], [-2.9, 3.46, 46.41], [2.85, 5.03, 44.72], [-4.06, 9.58, 44.7], [0.56, 3.46, 44.32], [-1.57, 13.03, 43.55], [-1.55, 9.29, 43.53], [2.04, 7.38, 43.4], [-4.86, 7.25, 43.37], [-1.26, 1.6, 43.22], [-1.27, 5.35, 43.24], [-3.38, 11.17, 42.45], [1.26, 1.93, 42.06], [1.24, 5.05, 42.07], [0.07, 11.17, 40.35], [3.41, 5.36, 40.35], [-3.5, 9.29, 40.35], [0.03, 7.33, 40.21], [0.04, 15.0, 40.19], [-3.53, 5.36, 40.04], [3.44, 9.29, 40.05], [0.08, 3.49, 40.04], [1.26, 9.6, 38.34], [1.24, 12.72, 38.32], [3.54, 11.17, 37.95], [-1.26, 9.28, 37.17], [-1.27, 13.02, 37.16], [2.06, 7.25, 37.02], [-4.9, 7.38, 37.0], [-1.57, 5.35, 36.85], [5.37, 9.28, 36.86], [0.56, 11.14, 36.08], [-4.09, 5.03, 35.68], [2.87, 9.58, 35.7], [-2.9, 11.14, 33.98], [0.69, 9.28, 33.98], [0.67, 13.02, 33.97], [-2.86, 7.31, 33.81], [4.07, 7.31, 33.83], [0.69, 1.6, 33.67], [0.67, 5.35, 33.67], [-2.9, 3.46, 33.67], [2.83, 4.99, 31.94], [-4.08, 9.62, 31.94], [0.46, 3.46, 31.6], [-1.54, 13.05, 30.82], [-1.51, 9.28, 30.83], [2.0, 7.35, 30.56], [-4.83, 7.28, 30.65], [-1.27, 1.6, 30.43], [-1.27, 5.36, 30.37], [-3.26, 11.14, 29.68], [1.3, 1.94, 29.3], [1.31, 4.9, 29.38], [3.46, 5.46, 27.64], [-3.41, 9.3, 27.6], [-6.68, 7.42, 27.57], [0.06, 3.57, 27.29]], "largest_force_eV_per_A": 0.056}, "notes_on_the_results": {"warnings": ["Ta₃I₇'s bare levels, and so the dipole, are those of its partly filled plane, and may be far from a real surface's. So may the line-up, where the crystals hardly bond."]}, "run_times": ["structure search with the learned potential PET-MAD and D3 (224 atoms): 735 s on 16 vCPUs (AMD EPYC).", "r²SCAN+rVV10 potentials and edges of a bulk crystal in our DFT code, 2 runs (12 to 40 atoms): 11 to 30 s each on 16 vCPUs (Intel Xeon).", "HSE06 band edges of a bulk crystal in our DFT code (12 atoms): 19 s on 16 vCPUs (AMD EPYC).", "HSE06 band edges of a bulk crystal in our DFT code (40 atoms): 36 s on 60 vCPUs (AMD EPYC).", "r²SCAN+rVV10 relaxation of a slab in our DFT code, 3 runs (80 to 224 atoms): 124 to 1,675 s each on 16 vCPUs (Intel Xeon).", "r²SCAN+rVV10 single point of a slab in our DFT code, 3 runs (80 to 224 atoms): 57 to 433 s each on 16 vCPUs (AMD EPYC, Intel Xeon)."]}